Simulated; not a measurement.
{"formula": "ZrV2Mn3", "space_group": "P4/mmm", "property": "magnetocrystalline anisotropy and orbital moments", "method": {"name": "r²SCAN with spin–orbit coupling, in the projected form, by second variation, summed by tetrahedra", "program": "dft", "known_error": "On 20 ferromagnetic metals in our tests, given their measured structures and orders, it had the measured easy direction for 16 and the anisotropy constant within a factor of two for 10, but another order can reverse its sign. r²SCAN has no unique form for spins that can tilt. On 60 random magnets with small cells, in the DFT code but with smearing, older PAW data and coarser k-meshes, the spin–orbit part in its multicollinear form, which we trust less, differed from the projected form's by a median of 21%, and had the other sign for 6. In the projected form, second variation came within 10% of self-consistent runs for 56 of the 58 of those that had both."}, "notes": ["The anisotropy field is 2K/M, the magnetic hardness is √(K/μ₀M²), and the bound on the energy product is for a coercivity as large as that field.", "The anisotropy is for 0 K, and includes the dipolar energy. We haven't tested the orbital moments against measurements.", "The remaining notes are on the crystal's structure and ground state.", "r²SCAN can give a metal moments that are too large, or that the real one lacks, and can choose the wrong order.", "r²SCAN's large moments on V or Mn made several metals' volumes over 5% too large in our tests."], "values": {"anisotropy_constant_MJ_per_m3": 0.35, "anisotropy_energy_meV_per_magnetic_atom": 0.04, "easy_axis": "c", "direction_is_clear_of_the_k_point_error": true, "anisotropy_field_T": 2.1, "magnetic_hardness_parameter": 1.56, "bound_on_the_energy_product_kJ_per_m3": 36, "spin_magnetisation_T": 0.43, "orbital_moments_μB": {"spins along c": {"Zr": -0.029, "V": -0.023, "Mn1": 0.009, "Mn2": 0.006}, "spins along a": {"Zr": -0.019, "V": -0.024, "Mn1": 0.008, "Mn2": 0.005}}}, "structure": {"cell": {"a": 3.048, "c": 9.905}, "sites": [["Zr", "1a", 0, 0, 0], ["V", "2g", 0, 0, 0.3465], ["Mn", "1d", 0.5, 0.5, 0.5], ["Mn", "2h", 0.5, 0.5, 0.2069]], "relaxed_in": "r²SCAN", "starting_structure": "a guess, made by putting other elements into a known structure and scaling its cell"}, "ground_state": {"method": "r²SCAN", "program": "dft", "energy_above_hull_meV_per_atom": 27, "magnetic_order": "ferrimagnetic"}, "notes_on_the_results": {"notes": ["In the calculated order, spins are opposed in all of the Mn2–V pairs at 2.56 Å and in all of the Mn1–V pairs at 2.64 Å. An element's sites are numbered as they come in the structure. The real crystal's pattern can be another.", "Spin–orbit coupling is added to the collinear state by second variation. In r²SCAN the spin moments within atomic spheres are Zr −0.72, V −2.10, Mn1 3.08, Mn2 3.21 μB. The magnetic atoms are taken to be those of V, Mn1 and Mn2.", "The easy axis is c. Spins at right angles to it, along a, cost 0.040 meV per magnetic atom more, so K = 0.351 MJ/m³, to within about 0.010 from the k-points and how they are summed.", "In meV per magnetic atom, the energy along a less that along c is made of +0.046 from spin–orbit coupling in second variation with smearing, −0.001 from removing the smearing and −0.005 from the dipolar fields between the atoms (without a sample's shape). Half the change in each element's spin–orbit energy is Zr +0.033, V +0.000, Mn +0.013. That splits what two elements cause together equally between them, and would add up to the first part if second order were exact.", "Orbital moments are means over a site's atoms, projected on orthogonalised (Löwdin) atomic orbitals, in second variation, and positive where parallel to the atom's spin.", "The dipolar part is summed over the spin density of the run without spin–orbit coupling. It leaves out each atom's field on itself, taking an atom to be all the points that lie nearest to it. With touching spheres as the atoms, it would be −0.003 meV per magnetic atom, in place of −0.005.", "In its projected form, r²SCAN sees the spin density only along the direction that is being tested, so a tilt of the spins away from that direction has no exchange field.", "The finest k-mesh has 3,456 points. The directions' energies are summed on it by tetrahedra, which have no smearing but converge more slowly with the k-mesh. The density, the spin and orbital moments and the elements' shares have a Gaussian smearing of 0.1 eV. The PAW data and the cutoff, of 528 eV, are the defaults of the DFT code."]}, "run_times": {"this_property": ["r²SCAN single point (6 atoms, 432 k-points, spin-polarised): 14 s on 4 vCPUs (Intel Xeon).", "NumPy and SciPy, dipolar sum over the spin density: 3 s on 4 vCPUs (Intel Xeon).", "r²SCAN single point with force-theorem magnetic anisotropy, continued from the converged state (6 atoms, 432 k-points, 3,456-point k-mesh for the non-self-consistent bands, spin-polarised): 1.7 min on 4 vCPUs (Intel Xeon).", "Together these used 7.8 vCPU-minutes."]}}